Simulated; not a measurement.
{"formula": "LaCoPN", "space_group": "P4/nmm", "property": "magnetocrystalline anisotropy and orbital moments", "method": {"name": "r²SCAN with spin–orbit coupling, in the projected form, by second variation, summed by tetrahedra", "program": "dft", "known_error": "On 20 ferromagnetic metals in our tests, given their measured structures and orders, it had the measured easy direction for 16 and the anisotropy constant within a factor of two for 10, but another order can reverse its sign. r²SCAN has no unique form for spins that can tilt. On 60 random magnets with small cells, in the DFT code but with smearing, older PAW data and coarser k-meshes, the spin–orbit part in its multicollinear form, which we trust less, differed from the projected form's by a median of 21%, and had the other sign for 6. In the projected form, second variation came within 10% of self-consistent runs for 56 of the 58 of those that had both."}, "notes": ["The anisotropy is for 0 K, and includes the dipolar energy. We haven't tested the orbital moments against measurements.", "The remaining notes are on the crystal's structure and ground state.", "r²SCAN can give a metal moments that are too large, or that the real one lacks, and can choose the wrong order."], "caution": "The crystal's structure or ground state is in some doubt; see the notes after the results.", "structure": {"origin_choice": 2, "cell": {"a": 3.798, "c": 8.029}, "sites": [["La", "2c", 0.25, 0.25, 0.3295], ["Co", "2a", 0.75, 0.25, 0], ["P", "2c", 0.25, 0.25, 0.8581], ["N", "2c", 0.25, 0.25, 0.6432]], "relaxed_in": "r²SCAN", "starting_structure": "a guess, made by putting other elements into another crystal's structure, and relaxing or resizing it with learned potentials"}, "values": {"anisotropy_constant_MJ_per_m3": -0.29, "anisotropy_energy_meV_per_magnetic_atom": -0.11, "easy_plane_at_right_angles_to": "c", "direction_is_clear_of_the_k_point_error": true, "spin_magnetisation_T": 0.12, "orbital_moments_μB": {"spins along c": {"Co": 0.021}, "spins along a": {"Co": 0.009}}}, "ground_state": {"method": "r²SCAN", "program": "dft", "energy_above_hull_meV_per_atom": 0, "magnetic_order": "ferromagnetic", "kind_of_order_is_decided_in_this_method": false}, "notes_on_the_results": {"notes": ["Spin–orbit coupling is added to the collinear state by second variation. In r²SCAN the spin moments within atomic spheres are Co 0.62 μB.", "The spins lie in the plane at right angles to c. Along c they cost 0.105 meV per magnetic atom more, so K = −0.291 MJ/m³, to within about 0.011 from the k-points and how they are summed.", "In meV per magnetic atom, the energy along a less that along c is made of −0.103 from spin–orbit coupling in second variation with smearing, +0.002 from removing the smearing and −0.004 from the dipolar fields between the atoms (without a sample's shape). Half the change in each element's spin–orbit energy is La −0.013, Co −0.092, P +0.005, N +0.000. That splits what two elements cause together equally between them, and would add up to the first part if second order were exact.", "Orbital moments are means over a site's atoms, projected on orthogonalised (Löwdin) atomic orbitals, in second variation, and positive where parallel to the atom's spin.", "The anisotropy field 2|K|/M would be 6.3 T, but no field, magnetic hardness or energy product is given as a value where μ₀M is under 0.2 T.", "The dipolar part is summed over the spin density of the run without spin–orbit coupling. It leaves out each atom's field on itself, taking an atom to be all the points that lie nearest to it.", "In its projected form, r²SCAN sees the spin density only along the direction that is being tested, so a tilt of the spins away from that direction has no exchange field.", "The finest k-mesh has 3,456 points. The directions' energies are summed on it by tetrahedra, which have no smearing but converge more slowly with the k-mesh. The density, the spin and orbital moments and the elements' shares have a Gaussian smearing of 0.1 eV. The PAW data and the cutoff, of 561 eV, are the defaults of the DFT code.", "The remaining notes are on the crystal's structure and ground state.", "The magnetic order is undecided, since the lowest states are too close to rank with confidence."]}, "run_times": {"this_property": ["r²SCAN single point (8 atoms, 432 k-points, spin-polarised): 20 s on 4 vCPUs (Intel Xeon).", "NumPy and SciPy, dipolar sum over the spin density: 4 s on 4 vCPUs (Intel Xeon).", "r²SCAN single point with force-theorem magnetic anisotropy, continued from the converged state (8 atoms, 432 k-points, 3,456-point k-mesh for the non-self-consistent bands, spin-polarised): 2.8 min on 4 vCPUs (Intel Xeon).", "Together these used 13 vCPU-minutes."]}}